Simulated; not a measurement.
{"property": "how strain changes a point defect's energies", "host": "zinc-blende InP", "formula": "InP", "defect": "Mg on a site of In paired with Si on a site of In", "symbol": "Mg_In–Si_In", "method": "Plane-wave PAW DFT, in a supercell of 256 sites with one k-point away from Γ, Gaussian smearing of 0.01 eV and no symmetry, at 0 K and without vibrations, dispersion or spin–orbit coupling. Each charge starts from its own lowest site, structure and spin, which a search of many sites, rebonded shapes and random moves had found in r²SCAN and HSE06, without strain and with an older build. HSE06 relaxed the atoms to 0.005 eV/Å without strain, and to 0.01 at each strain of the series. DD-r²SCAN and r²SCAN each moved the atoms again, without strain. Each method has its own lattice and elastic constants, and its cutoff's middle is 390 eV in HSE06, 450 eV in DD-r²SCAN and 450 eV in r²SCAN. DD-r²SCAN is a dielectric-dependent global hybrid on r²SCAN, whose 10.3% of exact exchange is the inverse of r²SCAN's optical permittivity. Each relaxed cell was searched for lower electronic states. A strained one starts from the unstrained structure and magnetic order, so another form may come lower under strain. Dipoles come from the stress less the perfect supercell's, averaged over the defect's own symmetry.", "known_error": "Against measurements, and as a share of their mean size, HSE06 missed the volumes of 12 dopants in Si, Ge, GaAs and diamond by 20% on average, the pressure shifts of 16 levels in Si, Ge, GaAs and InP by 19%, and the traceless dipoles of 6 defects in Si and diamond by 26%, with every clear sign right. Most of those levels' shifts are largely the band's own. No other host was checked, and so no oxide or nitride.", "definitions": "Strain and stress are positive in tension. The conventional cell's a lies along x and its b in the plane of x and y, and tensors are listed as xx, yy, zz, yz, xz and xy. The elastic dipole is minus the formation energy's slope in the strain, with the atoms' chemical potentials fixed. The relaxation volume is that energy's slope in the pressure, where 1 Å³ is 6.24 meV/GPa. It's the crystal's change of volume at a fixed number of sites. An atom's listed neighbours are only its nearest, and may leave out bonds that are over about a tenth longer. Under biaxial strain the crystal is a film on the named plane with a free face, and under uniaxial stress a bar along the named direction with free sides, both by linear elasticity. Slopes are for the printed orientation under each equivalent plane or direction. The series takes at each sign the one that lowers the energy most, as if the defect could turn.", "notes": [], "host_crystal": {"space_group": "F-43m", "a_b_c_Å": {"HSE06": [5.902, 5.902, 5.902], "DD-r²SCAN": [5.892, 5.892, 5.892], "r²SCAN": [5.907, 5.907, 5.907]}, "volume_per_atom_Å3": {"HSE06": 25.7, "DD-r²SCAN": 25.57, "r²SCAN": 25.76}, "bulk_modulus_GPa": {"HSE06": 69, "DD-r²SCAN": 71, "r²SCAN": 68}, "elastic_constants_in_HSE06_GPa": {"C11": 100, "C12": 54, "C44": 47}, "band_gap_eV": {"HSE06": 1.36, "DD-r²SCAN": 1.53, "r²SCAN": 1.03}, "gap_under_pressure_meV_per_GPa": {"HSE06": 88.5, "DD-r²SCAN": 87.7, "r²SCAN": 85.5}}, "states": [{"charge": 0, "net_spin_μB": 0, "structure_in_HSE06": {"point_group_within_0.04_Å": "m", "in_words": "One Mg has 4 P at 2.51 to 2.60 Å, and lies on a site of In, which in the perfect crystal has 4 neighbours at a mean 2.56 Å. One Si has 4 P at 2.28 to 2.32 Å, and lies on a site of In, which in the perfect crystal has 4 neighbours at a mean 2.56 Å.", "nearest_atoms_Å": ["Mg 0.02 1.46 1.46", "Si -0.02 -1.46 -1.46", "P -1.30 -0.13 -0.13", "P -1.33 -2.80 -2.80", "P 1.33 -2.78 -0.12", "P 1.33 -0.12 -2.78", "P 1.45 2.97 0.05", "P 1.45 0.05 2.97", "P -1.44 2.92 2.92"]}, "Bader_charges_and_volumes_in_HSE06": "Mg +1.60 e and 7.0 Å³; Si +1.95 e and 10.4 Å³; the perfect host's In +0.99 e and 21.4 Å³; the perfect host's P -0.99 e and 30.0 Å³", "elastic_dipole_eV": {"HSE06": [-9.0, -8.4, -8.4, 0.3, 0.0, 0.0], "DD-r²SCAN": [-9.1, -8.4, -8.4, 0.3, 0.0, 0.0], "r²SCAN": [-8.9, -8.3, -8.3, 0.3, 0.0, 0.0]}, "relaxation_volume_Å3": {"HSE06": -19.9, "DD-r²SCAN": -19.4, "r²SCAN": -19.9}, "slopes_of_the_formation_energy": {"meV_per_%_of_biaxial_strain": {"(0 0 1), (0 1 0)": {"HSE06": 84, "DD-r²SCAN": 83, "r²SCAN": 81}, "(1 0 0)": {"HSE06": 70, "DD-r²SCAN": 69, "r²SCAN": 68}}, "meV_per_%_of_strain_under_uniaxial_stress": {"[1 1 0], [1 -1 0], [1 0 -1], [1 0 1]": {"HSE06": 42, "DD-r²SCAN": 41, "r²SCAN": 40}, "[0 1 1]": {"HSE06": 31, "DD-r²SCAN": 31, "r²SCAN": 31}, "[0 1 -1]": {"HSE06": 38, "DD-r²SCAN": 37, "r²SCAN": 37}}}}], "agreement_of_the_methods": "Each of the defect's volumes and slopes has 3 methods. Of the 6 that aren't close to zero, they agree on every sign, and their range is a median 3% of the largest size.", "series_in_HSE06": {"hydrostatic_pressure": {"volume_change_%": [-1.5, 0.0, 1.5], "pressure_GPa": [1.08, 0.0, -1.0], "band_gap_eV": [1.456, 1.364, 1.272], "charge_0": {"change_in_formation_energy_meV": [-132, 0, 125], "mean_distance_from_Mg_to_its_4_nearest_P_Å": [2.525, 2.541, 2.558], "mean_distance_from_Si_to_its_4_nearest_P_Å": [2.294, 2.305, 2.316]}}, "biaxial_strain_on_(0 0 1)_unless_another_is_named": {"strain_%": [-2.0, -1.0, 0.0, 1.0, 2.0], "stress_GPa": [-2.05, -0.99, 0.0, 0.94, 1.82], "volume_change_per_unit_strain": 0.93, "band_gap_eV": [1.398, 1.384, 1.364, 1.24, 1.119], "charge_0": {"plane": ["(0 0 1)", "(0 0 1)", null, "(1 0 0)", "(1 0 0)"], "change_in_formation_energy_meV": [-178, -87, 0, 68, 133], "mean_distance_from_Mg_to_its_4_nearest_P_Å": [2.523, 2.532, 2.541, 2.553, 2.565], "mean_distance_from_Si_to_its_4_nearest_P_Å": [2.291, 2.298, 2.305, 2.311, 2.318]}}, "uniaxial_stress_along_[1 1 0]_unless_another_is_named": {"strain_%": [-1.0, 0.0, 1.0], "stress_GPa": [-0.97, 0.0, 0.94], "volume_change_per_unit_strain": 0.46, "band_gap_eV": [1.339, 1.364, 1.302], "charge_0": {"direction": ["[1 1 0]", null, "[0 1 1]"], "change_in_formation_energy_meV": [-43, 0, 30], "mean_distance_from_Mg_to_its_4_nearest_P_Å": [2.537, 2.541, 2.548], "mean_distance_from_Si_to_its_4_nearest_P_Å": [2.301, 2.305, 2.308]}}}, "run_times": ["HSE06 relaxation and search for lower states of the perfect supercell, in the DFT code (256 atoms): 72 s on one H200.", "HSE06 relaxation and search for lower states, in the DFT code (256 atoms): 80 s on one H100.", "HSE06 relaxations and searches for lower states under strain of the perfect supercell, in the DFT code, 5 runs (256 atoms): 112 to 225 s each on one H200.", "HSE06 relaxations and searches for lower states under strain, in the DFT code (256 atoms): 637 s on one H100.", "DD-r²SCAN relaxation and search for lower states of the perfect supercell, in the DFT code (256 atoms): 83 s on one H200.", "DD-r²SCAN relaxation and search for lower states, in the DFT code (256 atoms): 99 s on one H100.", "r²SCAN relaxation and search for lower states of the perfect supercell, in the DFT code (256 atoms): 167 s on 32 vCPUs (AMD EPYC).", "r²SCAN relaxation and search for lower states, in the DFT code (256 atoms): 307 s on 32 vCPUs (AMD EPYC 9755)."]}